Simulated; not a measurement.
{"formula": "Cm3AsS5Cl2", "space_group": "Cc", "property": "Bader charges", "method": {"name": "r²SCAN, with Bader's analysis of the density", "program": "our DFT code", "known_error": "In our tests on over 100 crystals, our DFT code's and VASP's mean charges of an element differed by 0.01 e in the median, and by about 0.3 e at most, in perchlorates, where our DFT code's match a calculation with all the electrons."}, "notes": ["Sites are numbered by element in the order of the structure's list, and are given only where an element's atoms differ by 0.05 e or more.", "A Bader charge is not an oxidation state: in a salt it's usually smaller, and in an alloy it also counts how the atoms share the space.", "Our own script averages the atoms' charges, and gives any maximum of the density on a bond between two like atoms of a non-metal or metalloid to those atoms.", "The values leave out spin–orbit coupling.", "The remaining notes are on the crystal's structure and ground state.", "Nearly all the compounds of Cm from which the hull is built are copies of like elements' compounds, so a missing competing phase is likelier than usual.", "The gap in r²SCAN is typically 20 to 30% too narrow, by our tests.", "r²SCAN can choose the wrong magnetic order, or give one to a crystal that really has none."], "caution": "The crystal's structure or ground state is in some doubt; see the notes after the results.", "values": {"mean_charges_e": {"Cm": 1.94, "As": 0.82, "S": -1.03, "Cl": -0.74}, "charges_of_unlike_sites_e": {"Cm1": 1.88, "Cm2": 1.96, "Cm3": 1.96, "S1": -0.91, "S2": -1.19, "S3": -1.19, "S4": -0.93, "S5": -0.93}, "mean_basin_volumes_Å3": {"Cm": 19.2, "As": 17.4, "S": 25.5, "Cl": 27.4}}, "structure": {"cell": {"a": 21.849, "b": 6.846, "c": 6.957, "beta": 98.83}, "sites": [["Cm", "4a", 0, 0.2015, 0], ["Cm", "4a", 0.1535, 0.2064, 0.6497], ["Cm", "4a", 0.3005, 0.2086, 0.1328], ["As", "4a", 0.4543, 0.1896, 0.9406], ["S", "4a", 0.0315, 0.4262, 0.6675], ["S", "4a", 0.0737, 0.0545, 0.3294], ["S", "4a", 0.2296, 0.0561, 0.3936], ["S", "4a", 0.3858, 0.0547, 0.4699], ["S", "4a", 0.4194, 0.4186, 0.1327], ["Cl", "4a", 0.1617, 0.3968, 0.0119], ["Cl", "4a", 0.2864, 0.4011, 0.7704]], "relaxed_in": "r²SCAN", "starting_structure": "a guess, made by putting other elements into another crystal's structure, with its cell estimated from like compounds, by learned potentials and a fit to DFT's volumes"}, "ground_state": {"method": "r²SCAN", "program": "our DFT code", "energy_above_hull_meV_per_atom": 0, "magnetic_order": "ferrimagnetic", "kind_of_order_is_decided_in_this_method": false}, "notes_on_the_results": {"notes": ["The remaining notes are on the crystal's structure and ground state.", "The magnetic order is undecided, since the lowest states are too close to rank with confidence.", "The gap depends on the order: in r²SCAN and on the same k-points, another state, with opposed spins and no net moment, has a gap that is 0.09 eV wider."]}, "run_times": {"this_property": ["Our DFT code, r²SCAN single point with Bader charges (22 atoms, 100 k-points, spin-polarised): 3.0 min on 16 vCPUs (Intel Xeon)."]}}